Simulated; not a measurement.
{"material": "I4/mcm CuAl₂(101) on Fm-3m ScN(100)", "family": "metals on semiconductors and insulators", "design": {"substrate": "ScN", "film": "CuAl2", "fit": 1}, "method": "One abrupt interface between two stoichiometric slabs in vacuum, at 0 K, with the film strained to the substrate. Indices are on the axes of each space group's standard setting. Each crystal was relaxed beforehand in r²SCAN+rVV10 in VASP. The learned potential PET-MAD ranked its faces and endings, and with D3 chose the arrangement, and but for magnetic metals and some other magnets set the film's thinning and inner displacements and each slab's far face, which DFT holds as they are. r²SCAN+rVV10 in our DFT code (PAW, 480 eV, dipole correction) relaxed up to 6 Å on each side of the interface, and the same atoms of each slab alone, for up to three pairs of endings. The values are those of the pair with the highest work of separation less the cost of its two cuts, which is the potential's less what the bare slabs gain in DFT. Band edges are those of the unstrained bulk crystals in HSE06, plus any spin–orbit shift from r²SCAN in VASP, lined up by the atoms' potentials in each slab's middle, and followed to the interface along any field there.", "check_against_measurements": {"summary": "The barriers were compared with published measurements on 249 pairs, whatever face was measured and with a pair's two barriers related by its measured gap, and were 0.45 eV off for electrons and 0.53 for holes (root mean square), with the largest misses on wide gaps. Their differences between two substrates under one metal beat predicting none, though for electrons only narrowly without the gaps of over 5 eV, but those between two metals on one substrate didn't: they were 0.44 eV off against 0.38, though 70% of those measured at 0.2 eV or more had the right sign. The works were compared with those of 62 pairs, mostly from liquid drops on ceramics or glass and then raised by 28% (the median by which the solid metals' calculated surface energies exceed their liquids' measured surface tensions), and were 0.76 J/m² too high on average, most of all on nitrides, SiC and diamond, and their differences were worse than predicting none (1.04 against 0.54 J/m²). The dipole is unchecked. Where two metals' barriers were calculated to differ by 0.65 eV or more, the measured difference was typically a third of that, so a ranking of metals is the calculation's, and may not hold in real contacts. The 25 electron barriers that were calculated at 0.6 eV or less, with 1.5 eV or more for holes, were 0.5 eV too low on average. About a fifth of the library was added after this comparison: most of its magnets, ordered alloys and semimetals, every crystal of over 24 atoms, and those with Pr, Nd or a noble gas. Eleven electron barriers with those metals, seven of them Cr's, were then 0.77 eV off, or 0.43 without Cr on BN, which was 2.2 eV too low. Three more were stopped unfinished.", "properties": {"electron barrier": {"bar": "missed, with an error in a change of substrate of 0.63 eV, against a bar of 0.40 and 1.31 for predicting no change", "least_change_taken_as_resolved": "0.65 eV"}, "hole barrier": {"bar": "missed, with an error in a change of substrate of 0.80 eV, against a bar of 0.40 and 1.71 for predicting no change", "least_change_taken_as_resolved": "0.8 eV"}}, "failed": {"a barrier's change between two metals on one substrate": "an error of 0.44 eV, against a bar of 0.40 and 0.38 for predicting no change", "work of separation": "an error in a change of 1.04 J/m², against a bar of 0.45 and 0.54 for predicting no change"}}, "known_limit": "Against measurements of liquid metals on crystals with a gap, this method's works of separation did worse than predicting no change. They are those of ideal, clean faces, and can be many times the measured ones, above all on diamond, SiC and nitrides. Our DFT code often warns that a k-mesh, which is shifted off Γ, lacks the crystal's symmetry. For 107 bulk crystals with that warning, the HSE06 gaps were within 0.1 eV of VASP's. Its effect on the slabs is untested.", "warnings": ["Nothing tests how far the two crystals would react in time, or whether this interface could be grown. Other faces, endings or oxygen contents can give very different values."], "caution": "Some of these results are doubtful; see the notes after them.", "substrate": {"formula": "ScN", "space_group": "Fm-3m", "lattice_lengths_A": [4.503, 4.503, 4.503], "face": "(100)", "cells_in_the_ending": 1, "outer_planes_before_relaxing": "ScN, ScN at 2.3 Å", "on_the_relaxed_bare_face": "each element's outermost atom lies at a depth of 0.0 Å for N and 0.0 Å for Sc", "hse06_gap_eV": 0.92, "r2scan_rvv10_gap_without_spin_orbit_coupling_eV": 0.32, "spin_orbit_coupling_included": false, "bare_ionisation_energy_eV": 4.22, "bare_electron_affinity_eV": 3.29}, "film": {"formula": "CuAl2", "space_group": "I4/mcm", "lattice_lengths_A": [5.99, 5.99, 4.791], "face": "(101)", "cells_in_the_ending": 1, "outer_planes_before_relaxing": "Al, Cu at 0.3 Å, Al at 0.7 Å, Al at 1.9 Å", "on_the_relaxed_bare_face": "each element's outermost atom lies at a depth of 0.0 Å for Al and 0.3 Å for Cu", "note": "The lattice lengths are the unstrained crystal's, and the bare levels the strained film's.", "bare_work_function_eV": 4.69}, "fit": "4 cells of CuAl₂(101) on 9 of ScN(100), with [1-1-1] along [011], in 91.3 Å² and 264 atoms; the film is strained by +3.9% and −4.4% in the plane and +1.0% along its normal", "values": {"electron_barrier_eV": -0.2, "hole_barrier_eV": 1.12, "work_of_separation_J_per_m2": 1.64, "shortest_distance_across_A": 1.9, "interface_dipole_eV": 1.59}, "standard_errors": {"electron_barrier_eV": 0.2, "hole_barrier_eV": 0.2, "interface_dipole_eV": 0.2}, "definitions": {"electron_barrier_eV": "The substrate's conduction edge less the Fermi level.", "hole_barrier_eV": "The Fermi level less the substrate's valence edge.", "work_of_separation_J_per_m2": "The energy to part the interface into two relaxed slabs, with the film still strained.", "shortest_distance_across_A": "The shortest distance between an atom of the substrate and one of the film.", "interface_dipole_eV": "How far joining raises the film's levels against the substrate's, from where a common vacuum level puts them.", "standard_errors": "Rough allowances for tied endings, a field in a slab, charge in r²SCAN's bands or a semimetal's gap on the k-mesh. They aren't statistical, and leave out the method's own error."}, "search": ["the learned potential PET-MAD, with D3's dispersion, relaxed 32 placings, and has a work of separation of 1.98 J/m² for this one", "ScN ends, before relaxing and in one cell of its face, in ScN, ScN at 2.3 Å", "CuAl₂ ends, before relaxing and in one cell of its face, in Al, Cu at 0.3 Å, Al at 0.7 Å, Al at 1.9 Å"], "other_endings": [], "bonding": "shortest distance across 1.90 Å (Al–N, the film's atom first); contacts within 1.17 times their covalent radii and 0.7 Å of both atoms' shortest: Al–N 6.6 per nm² at 1.90–1.94 Å, Cu–N 3.3 per nm² at 2.05–2.11 Å, Cu–Sc 3.3 per nm² at 2.66–3.11 Å, Al–Sc 2.2 per nm² at 3.02–3.13 Å", "structure": {"cell_A": [[-9.553, 0.0, 0.0], [-3.184, -9.553, 0.0], [0.0, 0.0, 48.0]], "symbols": "Sc N Sc N Sc N Sc N Sc N Sc N Sc N Sc N Sc N Sc N Sc N Sc N Sc N Sc N Sc N Sc N Sc N Sc N Sc N Sc N Sc N Sc N Sc N Sc N Sc N Sc N Sc N Sc N Sc N Sc N Sc N Sc N Sc N Sc N Sc N Sc N Sc N Sc N Sc N Sc N Sc N Sc N Sc N Sc N Sc N Sc N Sc N Sc N Sc N Sc N Sc N Sc N Sc N Sc N Sc N Sc N Sc N Sc N Sc N Sc N Sc N Sc N Sc N Sc N Sc N Sc N Sc N Sc N Sc N Sc N Sc N Sc N Sc N Sc N Sc N Sc N Sc N Sc N Sc N Sc N Sc N Sc N Sc N Sc N Sc N Sc N Sc N Sc N Sc N Sc N Al Cu Al Al Cu Al Al Cu Al Al Cu Al Al Cu Al Al Cu Al Al Cu Al Al Cu Al Al Cu Al Al Cu Al Al Cu Al Al Cu Al Al Cu Al Al Cu Al Al Cu Al Al Cu Al Al Cu Al Al Cu Al Al Cu Al Al Cu Al Al Cu Al Al Cu Al Al Cu Al Al Cu Al Al Cu Al Al Cu Al Al Cu Al Al Cu Al", "substrate_atoms": 180, "positions_from_the_learned_potential_A": [[-7.96, -4.78, 7.13], [-9.55, -6.37, 7.1], [-9.55, -6.37, 9.3], [-7.96, -4.78, 9.29], [-7.96, -4.78, 11.52], [-9.55, -6.37, 11.52], [-9.55, -6.37, 13.77], [-7.96, -4.78, 13.77], [-7.96, -4.78, 16.02], [-9.55, -6.37, 16.02], [-9.55, -6.37, 18.28], [-7.96, -4.78, 18.28], [-7.96, -4.78, 20.53], [-9.55, -6.37, 20.53], [-9.55, -6.36, 22.73], [-7.96, -4.78, 22.77], [-7.96, -4.78, 24.97], [-9.56, -6.35, 25.04], [-9.55, -6.35, 27.22], [-7.97, -4.75, 27.27], [-7.96, -1.59, 7.13], [-9.55, -3.19, 7.1], [-9.55, -3.18, 9.3], [-7.96, -1.59, 9.29], [-7.96, -1.59, 11.52], [-9.55, -3.18, 11.52], [-9.55, -3.18, 13.77], [-7.96, -1.59, 13.77], [-7.96, -1.59, 16.02], [-9.55, -3.18, 16.02], [-9.55, -3.18, 18.28], [-7.96, -1.59, 18.28], [-7.96, -1.59, 20.53], [-9.55, -3.18, 20.53], [-9.55, -3.19, 22.73], [-7.96, -1.6, 22.76], [-7.96, -1.6, 24.93], [-9.55, -3.17, 25.01], [-9.52, -3.15, 27.15], [-7.94, -1.59, 27.23], [-4.78, -4.78, 7.13], [-6.37, -6.37, 7.1], [-6.37, -6.37, 9.3], [-4.78, -4.78, 9.29], [-4.78, -4.78, 11.52], [-6.37, -6.37, 11.52], [-6.37, -6.37, 13.77], [-4.78, -4.78, 13.77], [-4.78, -4.78, 16.02], [-6.37, -6.37, 16.02], [-6.37, -6.37, 18.28], [-4.78, -4.78, 18.28], [-4.78, -4.78, 20.53], [-6.37, -6.37, 20.53], [-6.37, -6.37, 22.73], [-4.78, -4.78, 22.78], [-4.77, -4.79, 24.95], [-6.36, -6.36, 25.02], [-6.37, -6.39, 27.21], [-4.77, -4.81, 27.37], [-4.78, -1.59, 7.13], [-6.37, -3.19, 7.1], [-6.37, -3.18, 9.3], [-4.78, -1.59, 9.29], [-4.78, -1.59, 11.52], [-6.37, -3.18, 11.52], [-6.37, -3.18, 13.77], [-4.78, -1.59, 13.77], [-4.78, -1.59, 16.02], [-6.37, -3.18, 16.02], [-6.37, -3.18, 18.28], [-4.78, -1.59, 18.28], [-4.78, -1.59, 20.53], [-6.37, -3.18, 20.53], [-6.37, -3.19, 22.73], [-4.78, -1.6, 22.75], [-4.78, -1.61, 24.91], [-6.37, -3.2, 25.02], [-6.38, -3.22, 27.19], [-4.8, -1.61, 27.13], [-7.96, -7.96, 7.13], [-6.37, -0.0, 7.1], [-9.55, -9.55, 9.3], [-7.96, -7.96, 9.29], [-7.96, -7.96, 11.52], [-6.37, 0.0, 11.52], [-9.55, -9.55, 13.77], [-7.96, -7.96, 13.77], [-7.96, -7.96, 16.02], [-9.55, -9.55, 16.02], [-6.37, 0.0, 18.28], [-7.96, -7.96, 18.28], [-7.96, -7.96, 20.53], [-6.37, 0.0, 20.53], [-9.55, -9.55, 22.72], [-7.96, -7.95, 22.75], [-7.97, -7.94, 24.92], [-6.37, -0.01, 24.94], [-6.38, -0.02, 27.03], [-7.98, -7.96, 27.12], [-11.15, -4.78, 7.13], [-3.18, -6.37, 7.1], [-3.18, -6.37, 9.3], [-1.59, -4.78, 9.29], [-1.59, -4.78, 11.52], [-3.18, -6.37, 11.52], [-3.18, -6.37, 13.77], [-1.59, -4.78, 13.77], [-1.59, -4.78, 16.02], [-3.18, -6.37, 16.02], [-3.18, -6.37, 18.28], [-11.15, -4.78, 18.28], [-1.59, -4.78, 20.53], [-3.18, -6.37, 20.53], [-3.18, -6.37, 22.73], [-11.14, -4.78, 22.77], [-11.14, -4.77, 24.97], [-3.18, -6.36, 25.03], [-3.15, -6.44, 27.2], [-11.12, -4.73, 27.27], [-1.59, -1.59, 7.13], [-3.18, -3.19, 7.1], [-3.18, -3.18, 9.3], [-1.59, -1.59, 9.29], [-1.59, -1.59, 11.52], [-3.18, -3.18, 11.52], [-3.18, -3.18, 13.77], [-1.59, -1.59, 13.77], [-1.59, -1.59, 16.02], [-3.18, -3.18, 16.02], [-3.18, -3.18, 18.28], [-1.59, -1.59, 18.28], [-1.59, -1.59, 20.53], [-3.18, -3.18, 20.53], [-3.18, -3.19, 22.73], [-1.59, -1.6, 22.76], [-1.58, -1.59, 24.93], [-3.19, -3.2, 25.0], [-3.21, -3.16, 27.13], [-1.6, -1.56, 27.18], [-4.78, -7.96, 7.13], [-3.18, -0.0, 7.1], [-6.37, -9.55, 9.3], [-4.78, -7.96, 9.29], [-4.78, -7.96, 11.52], [-3.18, 0.0, 11.52], [-6.37, -9.55, 13.77], [-4.78, -7.96, 13.77], [-4.78, -7.96, 16.02], [-6.37, -9.55, 16.02], [-3.18, 0.0, 18.28], [-4.78, -7.96, 18.28], [-4.78, -7.96, 20.53], [-3.18, 0.0, 20.53], [-6.37, -9.55, 22.72], [-4.77, -7.95, 22.76], [-4.77, -7.95, 24.94], [-6.37, -9.55, 24.93], [-6.36, -9.53, 27.01], [-4.78, -7.99, 27.2], [-11.15, -7.96, 7.13], [-9.55, -0.0, 7.1], [-12.73, -9.55, 9.3], [-11.15, -7.96, 9.29], [-11.15, -7.96, 11.52], [0.0, 0.0, 11.52], [-3.18, -9.55, 13.77], [-11.15, -7.96, 13.77], [-11.15, -7.96, 16.02], [-3.18, -9.55, 16.02], [-12.74, -9.55, 18.28], [-11.15, -7.96, 18.28], [-11.15, -7.96, 20.53], [-12.74, -9.55, 20.53], [-3.18, -9.55, 22.73], [-11.15, -7.95, 22.76], [-11.14, -7.95, 24.94], [-9.55, -0.0, 25.01], [-3.19, -9.51, 27.16], [-11.12, -7.99, 27.19], [-10.08, -7.6, 40.9], [-10.13, -5.18, 40.68], [-7.74, -5.85, 40.32], [-8.1, -8.32, 39.13], [-1.76, -4.2, 38.75], [-10.29, -6.46, 38.38], [-7.96, -5.72, 37.23], [-6.88, -7.99, 36.87], [-10.08, -3.9, 36.52], [-10.39, -6.32, 35.35], [-8.02, -7.05, 35.0], [-7.73, -4.52, 34.67], [-10.18, -3.75, 33.42], [-9.18, -6.08, 33.13], [-6.74, -6.79, 32.88], [-7.82, -4.39, 31.89], [-10.08, -5.02, 31.12], [-9.34, -7.35, 30.99], [-6.87, -6.4, 30.19], [-3.41, -2.9, 30.28], [-1.68, -4.36, 29.15], [-6.1, -2.82, 40.9], [-6.15, -0.41, 40.68], [-3.76, -1.08, 40.32], [-4.12, -3.54, 39.13], [-10.52, -8.98, 38.75], [-6.31, -1.69, 38.38], [-3.98, -0.94, 37.23], [-2.9, -3.22, 36.87], [-9.28, -8.68, 36.52], [-6.41, -1.55, 35.35], [-4.04, -2.27, 35.0], [-6.94, -9.3, 34.67], [-9.37, -8.64, 33.41], [-5.1, -1.24, 32.96], [-2.72, -1.91, 32.67], [-7.01, -9.11, 31.52], [-6.18, -0.3, 30.77], [-6.01, -2.8, 30.7], [-4.65, -1.35, 29.01], [-10.7, -8.45, 29.15], [-7.99, -8.3, 28.99], [-5.3, -7.6, 40.9], [-5.35, -5.18, 40.68], [-2.96, -5.85, 40.32], [-3.32, -8.32, 39.13], [-6.54, -4.2, 38.75], [-5.51, -6.46, 38.38], [-3.18, -5.72, 37.23], [-11.66, -7.99, 36.87], [-5.3, -3.9, 36.52], [-5.61, -6.32, 35.35], [-3.24, -7.05, 35.0], [-2.95, -4.52, 34.67], [-5.46, -3.7, 33.53], [-4.36, -6.02, 33.25], [-11.54, -6.96, 32.86], [-2.9, -4.54, 31.92], [-5.44, -4.98, 31.42], [-4.52, -7.32, 31.2], [-2.26, -6.62, 30.16], [-8.09, -4.27, 29.37], [-4.44, -4.92, 29.26], [-1.32, -2.82, 40.9], [-1.37, -0.41, 40.68], [-8.53, -1.08, 40.32], [-8.89, -3.54, 39.13], [-5.74, -8.98, 38.75], [-1.53, -1.69, 38.38], [-8.75, -0.94, 37.23], [-7.68, -3.22, 36.87], [-4.51, -8.68, 36.52], [-1.63, -1.55, 35.35], [-8.81, -2.27, 35.0], [-11.71, -9.3, 34.67], [-4.62, -8.64, 33.54], [-9.87, -1.25, 33.01], [-7.5, -1.74, 32.75], [-11.82, -9.2, 31.25], [-1.5, -0.26, 31.13], [-9.68, -2.56, 30.81], [-7.85, -1.51, 29.16], [-5.35, -8.37, 29.19], [-1.81, -1.46, 29.07]], "relaxed_positions_A": [[-7.96, -4.78, 7.13], [-9.55, -6.37, 7.1], [-9.55, -6.37, 9.3], [-7.96, -4.78, 9.29], [-7.96, -4.78, 11.52], [-9.55, -6.37, 11.52], [-9.55, -6.37, 13.77], [-7.96, -4.78, 13.77], [-7.96, -4.78, 16.02], [-9.55, -6.37, 16.02], [-9.55, -6.37, 18.28], [-7.96, -4.78, 18.28], [-7.96, -4.78, 20.53], [-9.55, -6.37, 20.53], [-9.56, -6.36, 22.75], [-7.96, -4.78, 22.79], [-7.96, -4.78, 25.0], [-9.56, -6.36, 25.07], [-9.55, -6.36, 27.25], [-7.99, -4.74, 27.28], [-7.96, -1.59, 7.13], [-9.55, -3.19, 7.1], [-9.55, -3.18, 9.3], [-7.96, -1.59, 9.29], [-7.96, -1.59, 11.52], [-9.55, -3.18, 11.52], [-9.55, -3.18, 13.77], [-7.96, -1.59, 13.77], [-7.96, -1.59, 16.02], [-9.55, -3.18, 16.02], [-9.55, -3.18, 18.28], [-7.96, -1.59, 18.28], [-7.96, -1.59, 20.53], [-9.55, -3.18, 20.53], [-9.55, -3.19, 22.75], [-7.96, -1.6, 22.78], [-7.97, -1.6, 24.96], [-9.56, -3.18, 25.04], [-9.54, -3.16, 27.18], [-7.94, -1.6, 27.27], [-4.78, -4.78, 7.13], [-6.37, -6.37, 7.1], [-6.37, -6.37, 9.3], [-4.78, -4.78, 9.29], [-4.78, -4.78, 11.52], [-6.37, -6.37, 11.52], [-6.37, -6.37, 13.77], [-4.78, -4.78, 13.77], [-4.78, -4.78, 16.02], [-6.37, -6.37, 16.02], [-6.37, -6.37, 18.28], [-4.78, -4.78, 18.28], [-4.78, -4.78, 20.53], [-6.37, -6.37, 20.53], [-6.37, -6.37, 22.75], [-4.78, -4.78, 22.8], [-4.78, -4.8, 24.98], [-6.37, -6.37, 25.05], [-6.38, -6.39, 27.23], [-4.77, -4.83, 27.39], [-4.78, -1.59, 7.13], [-6.37, -3.19, 7.1], [-6.37, -3.18, 9.3], [-4.78, -1.59, 9.29], [-4.78, -1.59, 11.52], [-6.37, -3.18, 11.52], [-6.37, -3.18, 13.77], [-4.78, -1.59, 13.77], [-4.78, -1.59, 16.02], [-6.37, -3.18, 16.02], [-6.37, -3.18, 18.28], [-4.78, -1.59, 18.28], [-4.78, -1.59, 20.53], [-6.37, -3.18, 20.53], [-6.37, -3.19, 22.75], [-4.78, -1.6, 22.77], [-4.79, -1.62, 24.94], [-6.37, -3.21, 25.05], [-6.39, -3.22, 27.21], [-4.81, -1.61, 27.18], [-7.96, -7.96, 7.13], [-6.37, -0.0, 7.1], [-9.55, -9.55, 9.3], [-7.96, -7.96, 9.29], [-7.96, -7.96, 11.52], [-6.37, 0.0, 11.52], [-9.55, -9.55, 13.77], [-7.96, -7.96, 13.77], [-7.96, -7.96, 16.02], [-9.55, -9.55, 16.02], [-6.37, 0.0, 18.28], [-7.96, -7.96, 18.28], [-7.96, -7.96, 20.53], [-6.37, 0.0, 20.53], [-9.56, -9.55, 22.74], [-7.96, -7.95, 22.77], [-7.97, -7.94, 24.95], [-6.38, -0.01, 24.97], [-6.38, -0.02, 27.05], [-7.98, -7.97, 27.18], [-11.15, -4.78, 7.13], [-3.18, -6.37, 7.1], [-3.18, -6.37, 9.3], [-1.59, -4.78, 9.29], [-1.59, -4.78, 11.52], [-3.18, -6.37, 11.52], [-3.18, -6.37, 13.77], [-1.59, -4.78, 13.77], [-1.59, -4.78, 16.02], [-3.18, -6.37, 16.02], [-3.18, -6.37, 18.28], [-11.15, -4.78, 18.28], [-1.59, -4.78, 20.53], [-3.18, -6.37, 20.53], [-3.18, -6.37, 22.75], [-11.14, -4.78, 22.79], [-11.15, -4.78, 25.0], [-3.18, -6.37, 25.06], [-3.14, -6.46, 27.23], [-11.13, -4.74, 27.31], [-1.59, -1.59, 7.13], [-3.18, -3.19, 7.1], [-3.18, -3.18, 9.3], [-1.59, -1.59, 9.29], [-1.59, -1.59, 11.52], [-3.18, -3.18, 11.52], [-3.18, -3.18, 13.77], [-1.59, -1.59, 13.77], [-1.59, -1.59, 16.02], [-3.18, -3.18, 16.02], [-3.18, -3.18, 18.28], [-1.59, -1.59, 18.28], [-1.59, -1.59, 20.53], [-3.18, -3.18, 20.53], [-3.18, -3.19, 22.74], [-1.59, -1.6, 22.78], [-1.58, -1.6, 24.96], [-3.19, -3.2, 25.03], [-3.22, -3.18, 27.16], [-1.61, -1.57, 27.25], [-4.78, -7.96, 7.13], [-3.18, -0.0, 7.1], [-6.37, -9.55, 9.3], [-4.78, -7.96, 9.29], [-4.78, -7.96, 11.52], [-3.18, 0.0, 11.52], [-6.37, -9.55, 13.77], [-4.78, -7.96, 13.77], [-4.78, -7.96, 16.02], [-6.37, -9.55, 16.02], [-3.18, 0.0, 18.28], [-4.78, -7.96, 18.28], [-4.78, -7.96, 20.53], [-3.18, 0.0, 20.53], [-6.37, -9.55, 22.74], [-4.77, -7.96, 22.78], [-4.77, -7.95, 24.97], [-6.37, -9.56, 24.97], [-6.36, -9.54, 27.04], [-4.78, -7.99, 27.23], [-11.15, -7.96, 7.13], [-9.55, -0.0, 7.1], [-12.73, -9.55, 9.3], [-11.15, -7.96, 9.29], [-11.15, -7.96, 11.52], [0.0, 0.0, 11.52], [-3.18, -9.55, 13.77], [-11.15, -7.96, 13.77], [-11.15, -7.96, 16.02], [-3.18, -9.55, 16.02], [-12.74, -9.55, 18.28], [-11.15, -7.96, 18.28], [-11.15, -7.96, 20.53], [-12.74, -9.55, 20.53], [-3.18, -9.55, 22.75], [-11.15, -7.96, 22.78], [-11.14, -7.96, 24.97], [-9.55, -0.01, 25.04], [-3.19, -9.52, 27.2], [-11.12, -8.0, 27.22], [-10.09, -7.51, 40.97], [-10.14, -5.09, 40.76], [-7.75, -5.76, 40.39], [-8.11, -8.23, 39.2], [-1.77, -4.11, 38.82], [-10.3, -6.37, 38.46], [-7.97, -5.63, 37.3], [-6.89, -7.9, 36.94], [-10.09, -3.81, 36.6], [-10.4, -6.23, 35.42], [-8.03, -6.95, 35.07], [-7.74, -4.43, 34.74], [-10.16, -3.71, 33.49], [-9.16, -6.03, 33.2], [-6.73, -6.71, 32.94], [-7.81, -4.38, 31.9], [-10.09, -5.02, 31.2], [-9.31, -7.32, 31.04], [-6.83, -6.34, 30.21], [-3.5, -3.0, 30.25], [-1.67, -4.36, 29.21], [-6.11, -2.73, 40.97], [-6.16, -0.32, 40.76], [-3.77, -0.99, 40.39], [-4.13, -3.45, 39.2], [-10.53, -8.89, 38.82], [-6.32, -1.59, 38.46], [-3.99, -0.85, 37.3], [-2.91, -3.12, 36.94], [-9.29, -8.58, 36.6], [-6.42, -1.46, 35.42], [-4.05, -2.18, 35.07], [-6.94, -9.21, 34.74], [-9.38, -8.59, 33.48], [-5.11, -1.2, 33.03], [-2.74, -1.89, 32.66], [-6.95, -9.04, 31.64], [-6.12, -0.27, 30.84], [-6.03, -2.78, 30.75], [-4.68, -1.36, 29.06], [-10.69, -8.45, 29.18], [-7.95, -8.3, 29.06], [-5.31, -7.51, 40.97], [-5.36, -5.09, 40.76], [-2.97, -5.76, 40.39], [-3.33, -8.23, 39.2], [-6.55, -4.11, 38.82], [-5.52, -6.37, 38.46], [-3.19, -5.63, 37.3], [-11.67, -7.9, 36.94], [-5.31, -3.81, 36.6], [-5.62, -6.23, 35.42], [-3.25, -6.95, 35.07], [-2.96, -4.43, 34.74], [-5.44, -3.67, 33.6], [-4.34, -5.98, 33.31], [-11.52, -6.91, 32.93], [-2.87, -4.49, 31.97], [-5.38, -4.93, 31.49], [-4.5, -7.29, 31.24], [-2.24, -6.64, 30.22], [-8.14, -4.33, 29.34], [-4.47, -5.01, 29.28], [-1.33, -2.73, 40.97], [-1.38, -0.32, 40.76], [-8.54, -0.99, 40.39], [-8.9, -3.45, 39.2], [-5.75, -8.89, 38.82], [-1.54, -1.59, 38.46], [-8.76, -0.85, 37.3], [-7.69, -3.12, 36.94], [-4.51, -8.58, 36.6], [-1.64, -1.46, 35.42], [-8.82, -2.18, 35.07], [-11.72, -9.21, 34.74], [-4.61, -8.58, 33.59], [-9.87, -1.2, 33.06], [-7.51, -1.81, 32.83], [-11.73, -9.18, 31.34], [-1.43, -0.21, 31.16], [-9.64, -2.56, 30.85], [-7.83, -1.5, 29.2], [-5.29, -8.3, 29.2], [-1.87, -1.48, 29.16]], "largest_force_eV_per_A": 0.022}, "notes_on_the_results": {"warnings": ["The Fermi level has reached r²SCAN's own conduction band, whose carriers hold it back, so the barriers are less sure. The edges are read just behind the relaxed atoms.", "A negative barrier's size isn't reliable, since the edges were corrected after the charge had settled, and the k-mesh misses the band's extremum. It means that there is little or no barrier, and that the other is about the gap.", "The joined cell has rearranged, moving an atom of Al in CuAl₂ by 2.4 Å, and another search could end elsewhere."]}, "run_times": ["structure search with the learned potential PET-MAD and D3 (264 atoms): 470 s on 16 vCPUs (AMD EPYC).", "r²SCAN+rVV10 potentials and edges of a bulk crystal in our DFT code (2 atoms): 3 s on 16 vCPUs (AMD EPYC).", "HSE06 band edges of a bulk crystal in our DFT code (2 atoms): 4 s on 16 vCPUs (AMD EPYC).", "r²SCAN+rVV10 relaxation of a slab in our DFT code, 3 runs (84 to 264 atoms): 87 to 683 s each on 16 vCPUs (Intel Xeon).", "r²SCAN+rVV10 single point of a slab in our DFT code (264 atoms): 425 s on 60 vCPUs (Intel Xeon).", "r²SCAN+rVV10 single point of a slab in our DFT code, 2 runs (84 to 180 atoms): 105 to 116 s each on 16 vCPUs (AMD EPYC, Intel Xeon)."]}